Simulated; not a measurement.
{"formula": "Y3PdGa5", "space_group": "P-62m", "property": "plasma frequency and Fermi velocity", "method": {"name": "r²SCAN", "program": "The DFT code and BoltzTraP2 26.3.1", "known_error": "In our tests on 28 metals, its plasma frequencies missed the measured ones by 13% in the median and were mostly too high, most of all in the magnets Fe and FeSn, at 1.7 and 2.6 times the measured."}, "notes": ["BoltzTraP2 interpolated the bands from 288 irreducible k-points. The sums over the Fermi surface are at 300 K, without spin–orbit coupling. The plasma frequency is Drude's, unscreened. All electrons are taken to have one mean free path λ, which isn't calculated. Correlations that make electrons heavier are left out."], "structure": {"cell": {"a": 6.918, "c": 4.283}, "sites": [["Y", "3f", 0.4158, 0, 0], ["Pd", "1a", 0, 0, 0], ["Ga", "2d", "1/3", "2/3", 0.5], ["Ga", "3g", 0.7591, 0, 0.5]], "relaxed_in": "r²SCAN", "starting_structure": "a guess, made by putting other elements into another crystal's structure, and relaxing or resizing it with learned potentials"}, "values": {"plasma_frequency_eV": 2.7, "rms_fermi_velocity_1e5_m_per_s": 4.54, "resistivity_times_mean_free_path_1e-16_ohm_m2": 31.9, "lowest_plasma_frequency_eV": 2.51, "highest_plasma_frequency_eV": 3.03, "resistivity_times_mean_free_path_along_best_axis_1e-16_ohm_m2": 24.0, "resistivity_times_mean_free_path_along_worst_axis_1e-16_ohm_m2": 38.1}, "ground_state": {"method": "r²SCAN", "program": "dft", "energy_above_hull_meV_per_atom": 2, "magnetic_order": "none"}, "notes_on_the_results": {"notes": ["The plasma frequency is 2.51 eV in the ab plane and 3.03 along c, with a root mean square of 2.70. On their own k-mesh, these sums have 0.27 states per eV and atom at the Fermi level.", "The resistivity times λ is 38.1 × 10⁻¹⁶ Ω m² in the ab plane and 24.0 along c, with a harmonic mean of 31.9."]}, "run_times": {"this_property": ["r²SCAN single point with band energies, 2 runs (9 atoms, 324 k-points): 17 s (bands at 48 k-points) and 24 s (bands at 112 k-points) on 4 vCPUs (AMD EPYC).", "r²SCAN single point with band energies, 3 runs (9 atoms, 324 k-points): from 13 s (bands at 288 k-points) to 16 s (bands at 320 k-points) on 16 vCPUs (AMD EPYC), summing to 44 s.", "BoltzTraP2, band interpolation and Boltzmann transport, 3 runs (9 atoms): from 4 s (5 bands, 48 irreducible k-points) to 9 s (6 bands, 288 irreducible k-points) on 4 vCPUs (Intel Xeon), summing to 18 s.", "Together these used 16 vCPU-minutes."]}}